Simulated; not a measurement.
{"reaction": "Rh(CH2CHCH2)3 + HCl → Rh(CH2CHCH2)2Cl + CH3CHCH2", "what": "Protolysis in the gas: the Cl of HCl takes the place of CH2CHCH2 on Rh, and that leaves with its H.", "abbreviations": {"CH2CHCH2": "allyl"}, "about": "One reaction of two uncharged molecules in the gas. The first is a precursor for atomic layer or chemical vapour deposition, a fragment of one or the product of its earlier exchanges, and the other a co-reactant, etchant, by-product or radical that it may meet. Such reactions run where doses overlap, and are only analogues of those on a surface. The reaction was listed by rule, so the same pair may react faster in another way, and its molecules may never have been made. Each is taken as a monomer, though some, such as BH3 and many of Al's, dimerise. Formulas show which atoms are joined, and no multiple bonds.", "method": {"program": "PySCF 2.15.1, in Gaussian basis sets with density fitting. Elements beyond Kr have scalar-relativistic core potentials, and lighter ones no relativity.", "search": "The learned potential OrbMol-v2 searched each molecule's shapes, conformers and spins. It sought the path from random guesses with the bonds half made, and by drawing the free molecules together, and followed each saddle down on both sides. Isomers of one complex are taken to interconvert freely.", "structures": "The lowest few forms of each molecule and the lowest path's saddles were relaxed in ωB97X-D3(BJ), in def2-TZVP with def2-SVP on C and H. So were that path's intermediates, and the reactants' complex and the deepest one where the potential binds them by over 34 kJ/mol, in one whole spin. That functional also gave the harmonic vibrations (by finite differences), the dipoles, the Mayer bond orders and the Hirshfeld charges, whose free atoms are spherical, spin-restricted Hartree–Fock ones.", "energies": "Single points on those structures in def2-TZVPD, with no counterpoise correction. ωB97M-V is the main method, and each molecule has the spin that is lowest in it. Open shells are unrestricted, and so is a singlet saddle, pair's complex or molecule with a partly filled d shell, where ωB97X-D3(BJ) finds that lower. Those states were tested for stability only in that functional, from which the others start. The d⁰ molecules of Cr, Ru and Os were tested too, unless a doubt says otherwise, but are taken as open shells only where all four functionals prefer that by 8 kJ/mol or more, since exact exchange favours it. Other singlet molecules are restricted and untested. r²SCAN has no exact exchange, and usually puts barriers too low. Spin–orbit coupling is left out, but for the levels of free O, OH and halogen atoms, which are from separate first-order PBE0 runs in our DFT code.", "thermal_terms": "Ideal gases at 1 bar, of rigid rotors with unscaled harmonic vibrations, each in one conformer. The entropy of modes under about 100 cm⁻¹ is damped by Grimme's formula. All the methods share these terms.", "rates": "Transition-state theory from the free reactants over each saddle, with Eckart's tunnelling. That is in series with their meeting, as hard spheres 5 Å across, and with the products' parting, by detailed balance with such a meeting (or for a single product, with its falling apart at kT/h). They're forward rates, in the limit of high pressure, with any complex in a steady state. An error of 10 kJ/mol changes one eightfold at 300 °C. The shared entropies' error can be tenfold too, and isn't in the spread."}, "known_errors": ["Against measurements on small molecules, ωB97M-V missed three of our five marks. Its reaction enthalpies are off by 7 kJ/mol on average (8%) in 27 cases with no transition metal, which passed, and by 20 (24%) in 14 with one, which missed. Its 16 rates of abstraction are off threefold on average, which passed. Its 12 other rates are off twentyfold, and their changes between like cases by 106%, which missed. The worst are its only two of transition metals: Ti(NMe2)4 with NH3 is ten million times too slow, for no known reason, and Fe(CO)4 with H2, which changes spin, 20,000 times too fast. Its 20 activation energies are off by 7 kJ/mol (42%), which missed. In that order CCSD(T), which lacks that Ti case, is off by 6%, 16%, elevenfold, eightfold and 21%. Four more cases have no calculated rate. Nearly all the rates are of silanes and germanes, and none is of Mo, W, Ru, Rh or Ir, nor of an exchange between centres, a silylation, an addition to an oxo or a transfer of O.", "In 47 random cases with a rate, most of them small, a separate search from other random starts gave one over ten times higher in 1 (2%), by 300,000 times, and over ten times lower in 2.", "DFT refines only the potential's lowest saddle for a stage, unless that fails. "], "molecules": {"Rh(CH2CHCH2)3": {"spin": "singlet", "reacting_bonds": ["Rh–C 2.13 Å, order 0.49; summed over that group's 3 donor atoms, 1.77"], "charges_e": ["Rh +0.39"], "dipole_D": 0.42, "symmetry_number": 1}, "HCl": {"spin": "singlet", "reacting_bonds": ["H–Cl 1.28 Å, order 0.99"], "dipole_D": 1.26, "symmetry_number": 1}, "Rh(CH2CHCH2)2Cl": {"search": "This form is from a further search, which started from a like molecule's form. It's 1 kJ/mol under the first search's in ωB97M-V, from which the path was sought.", "spin": "singlet", "reacting_bonds": ["Rh–Cl 2.35 Å, order 0.78"], "charges_e": ["Rh +0.38"], "dipole_D": 5.86, "symmetry_number": 1}, "CH3CHCH2": {"spin": "singlet", "reacting_bonds": ["H–C 1.10 Å, order 0.96"], "dipole_D": 0.39, "symmetry_number": 1}}, "reaction_enthalpy_at_298_K_kJ_mol": {"ωB97M-V": -42.8, "PW6B95-D3(BJ)": -47.9, "PBE0-D3(BJ)": -40.8, "r²SCAN-D4": -39.3, "range": "8.6 kJ/mol, 20% of their mean size", "signs": "agree"}, "of_which_zero_point_kJ_mol": 6.4, "reaction_entropy_at_298_K_J_mol_K": 56.8, "ωB97M-V_reaction_free_energy_at_1_bar_kJ_mol": {"100 °C": -63.7, "200 °C": -68.7, "300 °C": -73.4, "400 °C": -77.9}, "paths": [{"whole_spin": "singlet", "tries": 256, "path": "The lowest found. A lower one may exist.", "stages": [{"saddle_between": "the reactants' complex and the products' complex, by descents on the potential, whose saddle is like this one", "imaginary_mode_cm-1": "1097i", "enthalpy_over_the_free_reactants_at_298_K_kJ_mol": {"ωB97M-V": 41.3, "PW6B95-D3(BJ)": 35.1, "PBE0-D3(BJ)": 24.1, "r²SCAN-D4": 17.0, "range": "24.3 kJ/mol, 83% of their mean size", "signs": "agree"}, "of_which_zero_point_kJ_mol": 2.5, "entropy_at_298_K_J_mol_K": -149.2, "parting": ["Rh–C 2.13 Å, order 0.51; summed over that group's 3 donor atoms, 1.47", "H–Cl 1.69 Å, order 0.44"], "forming": ["Rh–Cl 3.65 Å, order 0.08", "H–C 1.39 Å, order 0.40"], "charge_on_the_first_reactants_atoms_e": 0.37, "structure_Å": "Rh 0.00 0.00 0.00; C 0.48 0.94 1.98; H 1.07 0.19 2.51; H 0.92 1.95 1.94; C -0.88 0.78 1.78; H -1.51 1.65 1.58; C -1.51 -0.54 1.72; H -2.60 -0.52 1.74; H -1.11 -1.27 2.44; C 0.24 -1.46 -1.57; H -0.57 -2.17 -1.36; H 0.34 -1.11 -2.60; C 1.41 -1.48 -0.76; H 2.34 -1.05 -1.13; C 1.25 -1.71 0.61; H 2.11 -1.56 1.28; H 0.48 -2.41 0.95; C -1.40 1.05 -1.34; H -2.40 1.25 -0.96; H -1.36 0.47 -2.27; C -0.34 1.88 -0.96; H -0.52 2.69 -0.24; C 1.00 1.44 -1.19; H 1.25 0.98 -2.15; H 1.82 2.02 -0.73; Cl -2.16 -2.94 0.19; H -1.54 -1.44 0.66"}], "lowest_complexes_found": [{"what": "the products' complex", "enthalpy_over_the_free_reactants_at_298_K_kJ_mol": {"ωB97M-V": -105.1, "PW6B95-D3(BJ)": -104.3, "PBE0-D3(BJ)": -102.0, "r²SCAN-D4": -104.1, "range": "3.1 kJ/mol, 3% of their mean size", "signs": "agree"}, "entropy_at_298_K_J_mol_K": -143.7, "parting": ["Rh–C 2.26 Å, order 0.50; summed over that group's 3 donor atoms, 0.89", "H–Cl 3.95 Å, order 0.00"], "forming": ["Rh–Cl 2.40 Å, order 0.75", "H–C 1.10 Å, order 0.96"], "charge_on_the_first_reactants_atoms_e": 0.34}]}], "rates": {"°C": [100, 200, 300, 400], "log10_rate_constant_cm3_per_molecule_and_s": {"ωB97M-V": [-19.7, -18.4, -17.6, -17.0], "PW6B95-D3(BJ)": [-18.8, -17.7, -17.0, -16.5], "PBE0-D3(BJ)": [-17.3, -16.5, -16.0, -15.6], "r²SCAN-D4": [-16.3, -15.7, -15.4, -15.1], "range": [3.4, 2.7, 2.2, 1.9]}, "ωB97M-V_log10_chance_per_collision": [-10.3, -9.1, -8.3, -7.7], "ωB97M-V_limited_at_300_°C_by": "a saddle", "ωB97M-V_tunnelling_factor_at_the_highest_saddle": [2.3, 1.7, 1.4, 1.3]}, "run_times": ["search over shapes, conformers and spins, with the learned potential OrbMol-v2 (25 atoms): 241 s on 16 vCPUs (AMD EPYC).", "ωB97X-D3(BJ) relaxations and vibrations, and single points in four functionals, in PySCF, 2 runs (18 to 25 atoms): 1,491 to 2,402 s each on 8 vCPUs (AMD EPYC, Intel Xeon).", "search over shapes, conformers and spins, with the learned potential OrbMol-v2, 3 runs (2 to 18 atoms): 10 to 105 s each on 4 vCPUs (AMD EPYC, Intel Xeon).", "ωB97X-D3(BJ) relaxations and vibrations, and single points in four functionals, in PySCF, 2 runs (2 to 9 atoms): 8 to 117 s each on 4 vCPUs (AMD EPYC).", "search for a reaction's path, with the learned potential OrbMol-v2, 2 runs (27 atoms): 1,642 to 2,807 s each on 16 vCPUs (AMD EPYC).", "ωB97X-D3(BJ) saddle search and vibrations, and single points in four functionals, in PySCF (27 atoms): 2,400 s on 8 vCPUs (AMD EPYC).", "ωB97X-D3(BJ) relaxation of a complex, its vibrations, and single points in four functionals, in PySCF (27 atoms): 3,373 s on 8 vCPUs (AMD EPYC).", "ωB97X-D3(BJ) relaxations and vibrations, and single points in four functionals, in PySCF (18 atoms): 828 s on 16 vCPUs (AMD EPYC)."]}